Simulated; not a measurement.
{"formula": "La5Si3C", "space_group": "P6_3/mcm", "property": "orbital make-up of the electronic states", "method": {"name": "r²SCAN, with Löwdin's projections of the states", "program": "our DFT code", "known_error": "In our tests on 61 crystals, our DFT code and VASP agreed within 0.05 eV on a centre and 1 point on a share nine times in ten, but another choice of orbitals often changes a share by 10 to 60% of itself, and typically moves a centre by 0.1 eV, or by 0.3 for an early metal's d and 0.7 for a metal's p."}, "notes": ["Our DFT code projects the states on free atoms' orbitals, made orthogonal by Löwdin's method, and our own script averages over energy, so counts and shares are approximate.", "A shell's centre is the mean energy of the middle 80% of its filled states, over all its element's atoms, and its marks are the means around their 10% and 90% points. Its count includes its share of the bonds, so a formally empty shell has one too.", "Energies are from the Fermi level, and states are counted down to −12 eV, or −17 for La 5d, Si 3p and C 2p. A shell may have gaps between its marks, so its centre is a mean and needn't be a level. Weight in a distant band can pull a mark far out, and the centre too.", "Densities of states are of both spins, and are converged to about 5%, except beside narrow peaks and in dips. Those at the Fermi level are averaged over about 0.1 eV, so beside a steep edge they take in its tail.", "The rest of the states lies in shells that aren't named, such as most elements' outer s, or in no orbital, as between the atoms. Most metals' empty p shells aren't projected on, so their neighbours' counts and shares take in part of that weight.", "The d shell of La is wide enough to take in part of the neighbours' states, so its weight in the filled states and at the Fermi level can be too high.", "The f shell of La is empty in the free atom, so its count is mixed in from other states, and its weight in the filled states and at the Fermi level depends much on the projection."], "structure": {"cell": {"a": 8.953, "c": 7.014}, "sites": [["La", "4d", "1/3", "2/3", 0], ["La", "6g", 0.2211, 0, 0.25], ["Si", "6g", 0.5828, 0, 0.25], ["C", "2b", 0, 0, 0]], "relaxed_in": "r²SCAN", "starting_structure": "a guess, made by putting other elements into another crystal's structure, and relaxing or resizing it with learned potentials"}, "values": {"filled_shells": {"La 5d": {"electrons_per_atom": 2.0, "centre_eV": null, "lower_mark_eV": null, "upper_mark_eV": -0.3}, "La 4f": {"electrons_per_atom": 0.2, "centre_eV": -0.94, "lower_mark_eV": -3.8, "upper_mark_eV": -0.1}, "Si 3p": {"electrons_per_atom": 3.0, "centre_eV": -1.23, "lower_mark_eV": -2.4, "upper_mark_eV": -0.2}, "C 2p": {"electrons_per_atom": 3.2, "centre_eV": -1.29, "lower_mark_eV": -3.6, "upper_mark_eV": -0.4}}, "states_at_the_fermi_level_per_eV_per_atom": 0.96, "mean_states_per_eV_per_atom_in_ranges_from_the_fermi_level": {"−1.5 to 0 eV": 1.07, "−0.3 to 0 eV": 1.0, "0 to 0.3 eV": 0.38, "0 to 1.5 eV": 0.59}, "shares_at_the_fermi_level_percent": {"Si 3p": 39, "La 5d": 38, "C 2p": 10, "La 4f": 7, "the rest": 6}, "states_at_the_fermi_level_per_eV_per_atom_of_its_element": {"La 5d": 0.66, "La 4f": 0.11, "Si 3p": 1.13, "C 2p": 0.88}}, "ground_state": {"method": "r²SCAN", "program": "our DFT code", "energy_above_hull_meV_per_atom": 101, "magnetic_order": "none"}, "notes_on_the_results": {"notes": ["Part of La 5d lies far down, among the s bands, which pull its lower mark down to −7.1 eV, and can pull its centre too, which comes out at −1.93 eV, so neither is given as a value.", "Within 1.5 eV of the Fermi level the density of states, per eV and atom and averaged over about 0.1 eV, is highest (1.54) at −1.30 eV. It stays above half of that from −1.93 to +0.08 eV, which reaches beyond those 1.5 eV. Within 1.5 eV of the Fermi level it is lowest (0.13) at +0.25 eV."]}, "run_times": {"this_property": ["Our DFT code, r²SCAN single point with density of states (18 atoms, 5×5×5 k-mesh, 810-point k-mesh for the density of states): 63 s on 16 vCPUs (Intel Xeon)."]}}